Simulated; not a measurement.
{"material": "amorphous Al₇₁Si₂₉ oxide", "family": "silicate, aluminate and oxynitride glasses", "design": {"Al": 71, "Mg": 0, "Sr": 0, "La": 0, "Y": 0, "Sc": 0, "Ta": 0, "Ti": 0, "nitrogen": 0}, "nominal_atomic_percent": {"Al": 26.84, "Si": 10.96, "O": 62.19}, "method": "One small cell of this glass, which a learned potential quenched from the melt. r²SCAN in the DFT code relaxed the atoms without spin, in a cell whose volume the potential had set, and HSE06 was run on the result. A gap lies between a cell's highest filled and lowest empty levels at Γ, so tail and defect states count. The formation energy is from the elements' crystals and O₂ and N₂ molecules, with no correction. The quench is many orders of magnitude faster than any real melt's, and the glass has no hydrogen or pores, so a deposited film may be denser or lighter. This composition may crystallise or unmix when it is really melted.", "check_against_measurements": "None of these values has been checked against measurements.", "atoms_in_the_cell": {"Al": 22, "O": 51, "Si": 9}, "shows_crystalline_order": false, "formation_energy_ev_per_atom": -3.045, "r2scan_gap_ev": 4.532, "hse06_gap_ev": 5.625, "relaxation": {"converged": true, "steps": 6, "energy_change_ev": -0.079, "largest_force_left_ev_per_angstrom": 0.035}, "structure_from_the_learned_potential": {"cubic_cell_side_angstrom": 10.066, "positions_angstrom": {"Al": [[5.533, 1.435, 9.564], [0.544, 8.462, 9.754], [8.279, 4.862, 3.481], [2.688, 8.075, 3.153], [3.72, 3.879, 0.424], [7.08, 6.789, 1.313], [6.632, 4.195, 0.491], [8.755, 1.584, 9.436], [0.78, 3.297, 0.747], [2.34, 0.198, 6.402], [8.879, 4.978, 9.236], [0.514, 6.976, 4.121], [6.909, 1.934, 6.726], [4.036, 2.148, 6.957], [2.04, 1.267, 9.335], [0.161, 5.895, 1.343], [0.71, 0.251, 4.073], [9.936, 1.901, 6.979], [5.578, 7.096, 8.842], [5.276, 5.33, 2.949], [2.48, 4.712, 3.112], [6.072, 5.923, 5.738]], "O": [[4.195, 0.497, 0.033], [8.526, 5.939, 0.637], [0.751, 0.812, 5.845], [3.595, 5.005, 9.22], [9.405, 6.158, 3.068], [0.396, 4.674, 9.82], [5.064, 5.117, 4.602], [6.86, 4.752, 2.26], [3.917, 4.715, 1.995], [7.819, 5.293, 5.139], [9.62, 3.483, 6.319], [2.253, 8.605, 6.566], [3.355, 8.543, 1.657], [5.494, 1.613, 7.779], [4.715, 1.73, 3.22], [2.507, 6.073, 7.073], [4.172, 8.019, 9.272], [6.872, 8.287, 8.678], [0.361, 6.827, 5.803], [6.209, 9.559, 3.403], [1.076, 8.629, 3.784], [2.138, 0.918, 3.349], [0.607, 7.541, 8.312], [8.349, 1.379, 7.571], [2.75, 3.346, 4.105], [9.017, 3.342, 3.333], [9.32, 0.696, 3.362], [1.133, 4.458, 2.029], [7.415, 8.455, 1.126], [5.854, 7.025, 2.69], [8.499, 5.524, 7.673], [2.786, 1.218, 7.781], [2.393, 2.651, 0.34], [9.529, 2.074, 1.087], [6.092, 5.903, 0.059], [0.794, 7.45, 1.051], [9.211, 9.603, 9.603], [1.939, 9.621, 9.801], [6.96, 3.664, 6.752], [7.141, 1.755, 2.446], [3.819, 3.803, 6.918], [5.3, 3.059, 0.222], [2.129, 6.379, 3.531], [7.12, 0.723, 9.844], [4.023, 8.343, 4.21], [5.197, 6.059, 7.381], [7.948, 3.458, 9.63], [6.321, 7.572, 5.233], [6.589, 1.438, 5.113], [0.419, 1.854, 8.739], [3.554, 1.216, 5.501]], "Si": [[5.587, 8.17, 3.945], [8.347, 4.456, 6.491], [3.277, 1.849, 3.965], [3.509, 9.084, 0.186], [8.754, 1.958, 2.591], [3.715, 5.211, 7.642], [1.404, 7.269, 6.956], [6.176, 1.092, 3.607], [7.621, 9.175, 9.787]]}}, "structure_relaxed_by_dft": {"cubic_cell_side_angstrom": 10.066, "positions_angstrom": {"Al": [[5.526, 1.439, 9.546], [0.538, 8.449, 9.772], [8.276, 4.845, 3.495], [2.672, 8.074, 3.129], [3.722, 3.906, 0.431], [7.076, 6.809, 1.32], [6.651, 4.214, 0.469], [8.78, 1.551, 9.412], [0.773, 3.315, 0.712], [2.351, 0.194, 6.41], [8.884, 5.016, 9.227], [0.505, 6.972, 4.144], [6.934, 1.924, 6.724], [4.053, 2.155, 6.931], [2.102, 1.259, 9.351], [0.157, 5.907, 1.353], [0.72, 0.248, 4.068], [9.972, 1.924, 6.973], [5.573, 7.108, 8.818], [5.289, 5.316, 2.957], [2.462, 4.705, 3.121], [6.05, 5.921, 5.739]], "O": [[4.151, 0.517, 10.055], [8.529, 5.965, 0.642], [0.784, 0.839, 5.829], [3.567, 5.029, 9.228], [9.397, 6.147, 3.086], [0.398, 4.7, 9.807], [5.061, 5.101, 4.603], [6.863, 4.736, 2.256], [3.912, 4.725, 2.01], [7.795, 5.271, 5.148], [9.622, 3.508, 6.349], [2.215, 8.615, 6.63], [3.389, 8.543, 1.644], [5.505, 1.601, 7.761], [4.726, 1.728, 3.216], [2.499, 6.074, 7.053], [4.164, 8.026, 9.244], [6.866, 8.299, 8.669], [0.349, 6.828, 5.825], [6.196, 9.554, 3.444], [1.072, 8.621, 3.802], [2.168, 0.868, 3.329], [0.606, 7.477, 8.367], [8.385, 1.384, 7.565], [2.731, 3.315, 4.082], [9.017, 3.327, 3.331], [9.318, 0.687, 3.37], [1.123, 4.453, 2.018], [7.412, 8.475, 1.127], [5.873, 7.012, 2.709], [8.452, 5.558, 7.672], [2.798, 1.241, 7.768], [2.402, 2.665, 0.352], [9.533, 2.067, 1.078], [6.094, 5.921, 0.051], [0.781, 7.475, 1.094], [9.201, 9.602, 9.597], [1.933, 9.606, 9.787], [6.958, 3.651, 6.784], [7.153, 1.726, 2.433], [3.817, 3.807, 6.916], [5.301, 3.072, 0.21], [2.108, 6.371, 3.529], [7.118, 0.729, 9.831], [4.004, 8.294, 4.203], [5.181, 6.053, 7.381], [7.962, 3.48, 9.618], [6.313, 7.569, 5.253], [6.616, 1.476, 5.095], [0.453, 1.85, 8.75], [3.575, 1.206, 5.486]], "Si": [[5.576, 8.162, 3.962], [8.33, 4.461, 6.51], [3.285, 1.828, 3.947], [3.498, 9.078, 0.17], [8.762, 1.941, 2.585], [3.697, 5.217, 7.642], [1.385, 7.262, 6.988], [6.184, 1.086, 3.601], [7.614, 9.177, 9.784]]}}, "run_times": ["a learned potential's quench at 7 K/ps in LAMMPS, 4 melts to a run, 4 runs (402 atoms): 4,842 to 4,930 s each on 4 vCPUs (AMD EPYC).", "a learned potential's quench of 6 small cells in LAMMPS (82 atoms): 234 s on 4 vCPUs (Intel Xeon).", "r²SCAN relaxation, 6 runs (82 atoms): 10 to 29 s each on 16 vCPUs (AMD EPYC, Intel Xeon).", "r²SCAN single point, 6 runs (82 atoms): 5 to 12 s each on 16 vCPUs (AMD EPYC, Intel Xeon).", "HSE06 single point, 6 runs (82 atoms): 11 to 30 s each on 16 vCPUs (AMD EPYC, Intel Xeon)."]}